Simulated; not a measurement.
{"formula": "FrTaBr6", "space_group": "C2/c", "property": "effective masses", "method": {"name": "r²SCAN+rVV10 without spin–orbit coupling or phonons, as the bare bands' conductivity masses, averaged over each edge's carriers at 300 K", "program": "The DFT code and BoltzTraP2 26.3.1"}, "notes": ["A carrier's mass is the harmonic mean over directions.", "The distance to the next band is the least at one k-point, among the states within 0.1 eV of the edge.", "Spin–orbit coupling on its heavy atoms can change the masses markedly.", "Coordinates of k are in the reciprocal axes of the conventional cell.", "The remaining notes are on the crystal's structure and ground state.", "Nearly all the compounds of Fr from which the hull is built are copies of like elements' compounds, so a missing competing phase is likelier than usual.", "The gap of a halide in r²SCAN+rVV10 is typically 25 to 35% too narrow, by our tests.", "With spin–orbit coupling a gap in r²SCAN+rVV10 is usually too narrow, so it needn't be nearer the real one than the gap without."], "caution": "Some of these results are doubtful; see the notes after them.", "structure": {"cell": {"a": 12.762, "b": 6.607, "c": 12.892, "beta": 101.48}, "sites": [["Fr", "4e", 0, 0.1019, 0.25], ["Ta", "4c", 0.25, 0.25, 0], ["Br", "8f", 0.0776, 0.3951, 0.8966], ["Br", "8f", 0.1512, 0.0621, 0.538], ["Br", "8f", 0.2141, 0.4159, 0.1656]], "relaxed_in": "r²SCAN+rVV10", "starting_structure": "a guess, made by putting other elements into another crystal's structure, with its cell estimated from like compounds, by learned potentials and a fit to DFT's volumes"}, "values": {"electron_mass_mₑ": 2.6, "electron_masses_by_direction_mₑ": {"at 3° from the normal to the ab plane": 2.3, "along b": 2.6, "at 3° from a": 3.0}, "electron_density_of_states_mass_mₑ": 3.4, "effective_density_of_conduction_states_at_300_K_per_cm3": 1.6e+20, "conduction_bottom_at": "zone-boundary point k = (0.5, 0.5, −0.5)", "distance_to_the_next_conduction_band_eV": 0.0, "hole_mass_mₑ": 4.8, "hole_masses_by_direction_mₑ": {"at 6° from a": 3.3, "at 6° from the normal to the ab plane": 6.0, "along b": 6.4}, "hole_density_of_states_mass_mₑ": 10, "effective_density_of_valence_states_at_300_K_per_cm3": 8e+20, "valence_top_at": "near k = (0, 0.15, 0)", "distance_to_the_next_valence_band_eV": 0.0}, "ground_state": {"method": "r²SCAN+rVV10", "program": "dft", "energy_above_hull_meV_per_atom": 0, "magnetic_order": "none"}, "notes_on_the_results": {"on_the_method": {"known_error": "We have no test on bands as narrow as its holes', whose masses depend strongly on the functional, and whose real carriers often hop as small polarons, while in our tests the electrons' masses of 12 semiconductors were 8% off HSE06's."}}, "run_times": {"this_property": ["r²SCAN+rVV10 single point with band energies, 6 runs (16 atoms, 24 k-points): from 25 s (bands at 36 k-points) to 77 s (bands at 320 k-points) on 16 vCPUs (Intel Xeon), summing to 5.4 min.", "r²SCAN+rVV10 single point with band energies (16 atoms, 24 k-points, bands at 1 k-point): 25 s on 4 vCPUs (AMD EPYC).", "BoltzTraP2, band interpolation and Boltzmann transport (16 atoms, 16 bands, 604 irreducible k-points): 21 s on 4 vCPUs (AMD EPYC).", "Together these used 90 vCPU-minutes."]}}